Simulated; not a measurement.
{"material": "F-43m AlAs(110) on R3m GeTe(11-20)", "family": "junctions of semiconductors and insulators", "design": {"substrate": "GeTe", "film": "AlAs", "fit": 1}, "method": "One abrupt interface between two stoichiometric slabs in vacuum, at 0 K, with the film strained to the substrate. Indices are on the axes of each space group's standard setting. Each crystal was relaxed beforehand in r²SCAN+rVV10 in VASP. The learned potential PET-MAD ranked its faces and endings, and with D3 chose the arrangement, and but for magnetic metals and some other magnets set the film's thinning and inner displacements and each slab's far face, which DFT holds as they are. r²SCAN+rVV10 in our DFT code (PAW, 480 eV, dipole correction) relaxed up to 6 Å on each side of the interface, and the same atoms of each slab alone, for up to three pairs of endings. The values are those of the pair with the highest work of separation less the cost of its two cuts, which is the potential's less what the bare slabs gain in DFT. Band edges are those of the unstrained bulk crystals in HSE06, plus any spin–orbit shift, lined up by the atoms' potentials in each slab's middle, and followed to the interface along any field there. The spin–orbit shifts of GeTe are HSE06's own, on that build. They're how far the whole zone's edges move, against the mean potential, when the coupling is turned on. The spin–orbit shifts of AlAs are from r²SCAN in VASP.", "check_against_measurements": {"summary": "The valence offsets were compared with published measurements on 103 pairs, whatever face was measured, and the conduction offsets on 40, many of them derived from measured gaps. They were 0.91 and 0.93 eV off (root mean square). Half of the valence offsets were within 0.38 eV, but 19 missed by over 1 eV, and the worst by 3.9 eV. Sorted afterwards, those with a face that is said to be made neutral by a partly filled plane, or with a warning of a field, did no better than predicting no change, and those with a gap of over 6 eV were about 1.2 eV off. The work and the dipole are unchecked. About a fifth of the library was added after this comparison: most of its magnets, ordered alloys and semimetals, every crystal of over 24 atoms, and those with Pr, Nd or a noble gas.", "properties": {"valence offset": {"bar": "missed, with a mean error in a change of 0.92 eV, against a bar of 0.35 and 1.76 for predicting no change", "least_change_taken_as_resolved": "0.95 eV"}, "conduction offset": {"bar": "missed, with a mean error in a change of 0.70 eV, against a bar of 0.35 and 1.42 for predicting no change", "least_change_taken_as_resolved": "0.95 eV"}}}, "known_limit": "Our DFT code often warns that a k-mesh, which is shifted off Γ, lacks the crystal's symmetry. For 107 bulk crystals with that warning, the HSE06 gaps were within 0.1 eV of VASP's. Its effect on the slabs is untested.", "warnings": ["Nothing tests how far the two crystals would react in time, or whether this interface could be grown. Other faces, endings or oxygen contents can give very different values."], "caution": "Some of these results are doubtful; see the notes after them.", "substrate": {"formula": "GeTe", "space_group": "R3m", "lattice_lengths_A": [4.177, 4.177, 10.751], "face": "(11-20)", "cells_in_the_ending": 1, "outer_planes_before_relaxing": "GeTe, GeTe at 2.1 Å", "on_the_relaxed_bare_face": "each element's outermost atom lies at a depth of 0.0 Å for Te and 0.2 Å for Ge", "hse06_gap_eV": 0.6, "r2scan_rvv10_gap_without_spin_orbit_coupling_eV": 0.55, "spin_orbit_coupling_included": true, "bare_ionisation_energy_eV": 4.67, "bare_electron_affinity_eV": 4.07}, "film": {"formula": "AlAs", "space_group": "F-43m", "lattice_lengths_A": [5.667, 5.667, 5.667], "face": "(110)", "cells_in_the_ending": 1, "outer_planes_before_relaxing": "AlAs, AlAs at 2.0 Å", "on_the_relaxed_bare_face": "each element's outermost atom lies at a depth of 0.0 Å for As and 0.7 Å for Al", "note": "The lattice lengths are the unstrained crystal's, and the bare levels the strained film's.", "hse06_gap_eV": 1.98, "r2scan_rvv10_gap_without_spin_orbit_coupling_eV": 1.76, "spin_orbit_coupling_included": true, "bare_ionisation_energy_eV": 5.71, "bare_electron_affinity_eV": 3.73}, "fit": "7 cells of AlAs(110) on 6 of GeTe(11-20), with [1-1-4] along [2-201], in 155.6 Å² and 258 atoms; the film is strained by +1.9% and −4.0% in the plane and +0.9% along its normal", "values": {"valence_offset_eV": -0.92, "conduction_offset_eV": 0.46, "work_of_separation_J_per_m2": 0.58, "shortest_distance_across_A": 2.5, "interface_dipole_eV": 0.12, "alignment": "straddling (type I), with the lower conduction edge in GeTe and the higher valence edge in GeTe"}, "standard_errors": {}, "definitions": {"valence_offset_eV": "The film's valence edge less the substrate's.", "conduction_offset_eV": "The film's conduction edge less the substrate's.", "work_of_separation_J_per_m2": "The energy to part the interface into two relaxed slabs, with the film still strained.", "shortest_distance_across_A": "The shortest distance between an atom of the substrate and one of the film.", "interface_dipole_eV": "How far joining raises the film's levels against the substrate's, from where a common vacuum level puts them."}, "search": ["the learned potential PET-MAD, with D3's dispersion, relaxed 32 placings, and has a work of separation of 0.59 J/m² for this one", "GeTe ends, before relaxing and in one cell of its face, in GeTe, GeTe at 2.1 Å", "AlAs ends, before relaxing and in one cell of its face, in AlAs, AlAs at 2.0 Å"], "other_endings": [], "bonding": "shortest distance across 2.50 Å (As–Ge, the film's atom first); contacts within 1.17 times their covalent radii and 0.7 Å of both atoms' shortest: As–Ge 2.6 per nm² at 2.50–2.64 Å, Al–Ge 1.3 per nm² at 2.56–2.69 Å, As–Te 0.6 per nm² at 2.65 Å, Al–Te 3.2 per nm² at 2.69–2.97 Å", "structure": {"cell_A": [[0.562, 12.004, 0.0], [-12.958, 0.0, 0.0], [0.0, 0.0, 53.76]], "symbols": "Ge Te Ge Te Ge Te Ge Te Ge Te Ge Te Ge Te Ge Te Ge Te Ge Te Ge Te Ge Te Ge Te Ge Te Ge Te Ge Te Ge Te Ge Te Ge Te Ge Te Ge Te Ge Te Ge Te Ge Te Ge Te Ge Te Ge Te Ge Te Ge Te Ge Te Ge Te Ge Te Ge Te Ge Te Ge Te Ge Te Ge Te Ge Te Ge Te Ge Te Ge Te Ge Te Ge Te Ge Te Ge Te Ge Te Ge Te Ge Te Ge Te Ge Te Ge Te Ge Te Ge Te Ge Te Ge Te Ge Te Ge Te Ge Te Ge Te Ge Te Ge Te Ge Te Ge Te Ge Te Ge Te Ge Te Al As Al As Al As Al As Al As Al As Al As Al As Al As Al As Al As Al As Al As Al As Al As Al As Al As Al As Al As Al As Al As Al As Al As Al As Al As Al As Al As Al As Al As Al As Al As Al As Al As Al As Al As Al As Al As Al As Al As Al As Al As Al As Al As Al As Al As Al As Al As Al As Al As Al As Al As Al As Al As Al As Al As Al As Al As Al As Al As Al As Al As Al As Al As", "substrate_atoms": 132, "positions_from_the_learned_potential_A": [[-4.34, 6.07, 7.25], [-4.53, 2.76, 6.98], [-6.56, 2.94, 8.86], [-6.56, 5.78, 9.06], [-4.13, 6.08, 11.33], [-4.5, 2.79, 11.25], [-6.36, 2.99, 13.31], [-6.51, 5.79, 13.31], [-4.06, 5.99, 15.4], [-4.49, 2.79, 15.4], [-6.36, 2.99, 17.49], [-6.51, 5.79, 17.49], [-4.06, 5.99, 19.58], [-4.49, 2.79, 19.58], [-6.36, 2.99, 21.67], [-6.51, 5.79, 21.67], [-4.15, 6.06, 23.68], [-4.43, 2.77, 23.94], [-6.48, 2.8, 25.95], [-6.5, 6.02, 25.96], [-4.24, 5.4, 28.08], [-4.78, 2.74, 28.12], [-4.62, 0.07, 7.25], [-4.25, 8.76, 6.98], [-6.28, 8.94, 8.86], [-6.27, 11.78, 9.06], [-4.41, 0.08, 11.33], [-4.22, 8.8, 11.25], [-6.08, 8.99, 13.31], [-6.22, 11.8, 13.31], [-3.78, 11.99, 15.4], [-4.21, 8.8, 15.4], [-6.08, 8.99, 17.49], [-6.22, 11.8, 17.49], [-3.78, 11.99, 19.58], [-4.21, 8.8, 19.58], [-6.08, 8.99, 21.67], [-6.22, 11.8, 21.67], [-3.9, 11.93, 23.98], [-4.14, 8.81, 23.65], [-6.03, 8.8, 26.02], [-6.14, 11.98, 25.83], [-4.11, 11.47, 27.99], [-3.99, 8.74, 28.0], [-0.02, 6.07, 7.25], [-0.21, 2.76, 6.98], [-2.24, 2.94, 8.86], [-2.24, 5.78, 9.06], [0.19, 6.08, 11.33], [-0.18, 2.79, 11.25], [-2.04, 2.99, 13.31], [-2.19, 5.79, 13.31], [0.26, 5.99, 15.4], [-0.17, 2.79, 15.4], [-2.04, 2.99, 17.49], [-2.19, 5.79, 17.49], [0.26, 5.99, 19.58], [-0.17, 2.79, 19.58], [-2.04, 2.99, 21.67], [-2.19, 5.79, 21.67], [0.22, 6.01, 23.71], [-0.26, 2.74, 23.79], [-2.21, 2.84, 25.74], [-2.2, 5.62, 26.12], [0.01, 6.2, 27.74], [-0.58, 1.84, 28.73], [-0.3, 0.07, 7.25], [0.07, 8.76, 6.98], [-1.96, 8.94, 8.86], [-1.95, 11.78, 9.06], [-0.09, 0.08, 11.33], [0.1, 8.8, 11.25], [-1.76, 8.99, 13.31], [-1.91, 11.8, 13.31], [0.54, 11.99, 15.4], [0.11, 8.8, 15.4], [-1.76, 8.99, 17.49], [-1.91, 11.8, 17.49], [0.54, 11.99, 19.58], [0.11, 8.8, 19.58], [-1.76, 8.99, 21.67], [-1.91, 11.8, 21.67], [0.28, 11.92, 23.85], [0.19, 8.79, 23.69], [-1.78, 8.93, 25.75], [-1.84, 11.68, 25.9], [-11.44, 0.09, 28.6], [0.19, 8.78, 27.62], [-8.66, 6.07, 7.25], [-8.85, 2.76, 6.98], [-10.88, 2.94, 8.86], [-10.87, 5.78, 9.06], [-8.44, 6.08, 11.33], [-8.82, 2.79, 11.25], [-10.68, 2.99, 13.31], [-10.83, 5.79, 13.31], [-8.38, 5.99, 15.4], [-8.81, 2.79, 15.4], [-10.68, 2.99, 17.49], [-10.83, 5.79, 17.49], [-8.38, 5.99, 19.58], [-8.81, 2.79, 19.58], [-10.68, 2.99, 21.67], [-10.83, 5.79, 21.67], [-8.37, 6.09, 23.86], [-8.9, 2.85, 23.83], [-10.82, 3.07, 25.83], [-10.93, 5.81, 25.87], [-8.21, 6.57, 28.18], [-8.93, 3.39, 27.82], [-8.94, 0.07, 7.25], [-8.57, 8.76, 6.98], [-10.6, 8.94, 8.86], [-10.59, 11.78, 9.06], [-8.73, 0.08, 11.33], [-8.54, 8.8, 11.25], [-10.4, 8.99, 13.31], [-10.54, 11.8, 13.31], [-8.1, 11.99, 15.4], [-8.53, 8.8, 15.4], [-10.4, 8.99, 17.49], [-10.54, 11.8, 17.49], [-8.1, 11.99, 19.58], [-8.53, 8.8, 19.58], [-10.4, 8.99, 21.67], [-10.54, 11.8, 21.67], [-8.12, 11.99, 23.8], [-8.42, 8.86, 23.7], [-10.42, 9.02, 25.97], [-10.7, 11.75, 25.9], [-8.99, 0.72, 28.37], [-8.14, 9.34, 27.84], [-7.98, 8.58, 46.09], [-8.74, 1.53, 46.78], [-9.13, 0.42, 44.62], [-7.33, 10.28, 44.5], [-7.8, 8.96, 42.48], [-8.66, 1.67, 42.53], [-9.13, 0.4, 40.48], [-7.32, 10.27, 40.48], [-7.8, 8.98, 38.46], [-8.65, 1.7, 38.46], [-9.13, 0.4, 36.44], [-7.32, 10.27, 36.44], [-7.79, 8.95, 34.43], [-8.62, 1.71, 34.45], [-9.12, 0.29, 32.55], [-7.29, 10.22, 32.39], [-8.05, 8.81, 30.54], [-8.45, 1.56, 30.64], [-11.6, 10.29, 46.09], [-12.36, 3.25, 46.78], [-12.75, 2.13, 44.62], [-10.95, 11.99, 44.5], [-11.42, 10.67, 42.48], [-12.28, 3.39, 42.53], [-12.75, 2.12, 40.48], [-10.95, 11.99, 40.48], [-11.42, 10.69, 38.46], [-12.27, 3.41, 38.46], [-12.75, 2.12, 36.44], [-10.95, 11.99, 36.44], [-11.43, 10.68, 34.42], [-12.23, 3.45, 34.47], [-12.7, 2.08, 32.54], [-10.94, 11.94, 32.37], [-11.54, 10.44, 30.45], [-12.28, 3.38, 30.49], [-10.07, 3.43, 46.09], [-10.27, 8.39, 46.78], [-10.66, 7.28, 44.62], [-9.42, 5.13, 44.5], [-9.89, 3.81, 42.48], [-10.19, 8.53, 42.53], [-10.66, 7.26, 40.48], [-9.42, 5.13, 40.48], [-9.89, 3.83, 38.46], [-10.18, 8.56, 38.46], [-10.66, 7.26, 36.44], [-9.42, 5.13, 36.44], [-9.86, 3.84, 34.41], [-10.18, 8.54, 34.43], [-10.7, 7.25, 32.41], [-9.48, 5.08, 32.3], [-9.81, 3.55, 30.37], [-10.37, 8.29, 30.3], [-2.83, 0.0, 46.09], [-3.02, 4.96, 46.78], [-3.41, 3.85, 44.62], [-2.18, 1.7, 44.5], [-2.65, 0.38, 42.48], [-2.94, 5.1, 42.53], [-3.41, 3.83, 40.48], [-2.17, 1.7, 40.48], [-2.65, 0.4, 38.46], [-2.94, 5.13, 38.46], [-3.41, 3.83, 36.44], [-2.17, 1.7, 36.44], [-2.66, 0.42, 34.44], [-2.94, 5.16, 34.42], [-3.37, 3.99, 32.33], [-2.13, 1.84, 32.5], [-2.34, 0.39, 30.59], [-2.89, 5.33, 30.27], [-0.74, 5.15, 46.09], [-0.93, 10.11, 46.78], [-1.32, 8.99, 44.62], [-0.08, 6.85, 44.5], [-0.56, 5.53, 42.48], [-0.85, 10.24, 42.53], [-1.32, 8.98, 40.48], [-0.08, 6.84, 40.48], [-0.56, 5.55, 38.46], [-0.84, 10.27, 38.46], [-1.32, 8.98, 36.44], [-0.08, 6.84, 36.44], [-0.56, 5.56, 34.41], [-0.85, 10.28, 34.43], [-1.33, 9.02, 32.38], [-0.12, 6.84, 32.37], [-0.48, 5.58, 30.28], [-0.97, 10.17, 30.31], [-6.45, 1.72, 46.09], [-6.65, 6.68, 46.78], [-7.04, 5.56, 44.62], [-5.8, 3.42, 44.5], [-6.27, 2.1, 42.48], [-6.56, 6.82, 42.53], [-7.04, 5.55, 40.48], [-5.79, 3.41, 40.48], [-6.27, 2.12, 38.46], [-6.56, 6.84, 38.46], [-7.04, 5.55, 36.44], [-5.79, 3.41, 36.44], [-6.24, 2.15, 34.4], [-6.59, 6.8, 34.38], [-7.09, 5.54, 32.32], [-5.73, 3.49, 32.38], [-6.06, 2.07, 30.44], [-6.63, 6.81, 30.28], [-4.36, 6.86, 46.09], [-4.56, 11.82, 46.78], [-4.94, 10.71, 44.62], [-3.71, 8.56, 44.5], [-4.18, 7.24, 42.48], [-4.47, 11.96, 42.53], [-4.94, 10.69, 40.48], [-3.7, 8.56, 40.48], [-4.18, 7.26, 38.46], [-4.47, 11.99, 38.46], [-4.94, 10.69, 36.44], [-3.7, 8.56, 36.44], [-4.22, 7.26, 34.43], [-5.04, 0.0, 34.41], [-4.91, 10.69, 32.4], [-3.72, 8.58, 32.44], [-4.25, 7.42, 30.38], [-4.8, 0.0, 30.46]], "relaxed_positions_A": [[-4.34, 6.07, 7.25], [-4.53, 2.76, 6.98], [-6.56, 2.94, 8.86], [-6.56, 5.78, 9.06], [-4.13, 6.08, 11.33], [-4.5, 2.79, 11.25], [-6.36, 2.99, 13.31], [-6.51, 5.79, 13.31], [-4.06, 5.99, 15.4], [-4.49, 2.79, 15.4], [-6.36, 2.99, 17.49], [-6.51, 5.79, 17.49], [-4.06, 5.99, 19.58], [-4.49, 2.79, 19.58], [-6.36, 2.99, 21.67], [-6.51, 5.79, 21.67], [-4.16, 6.05, 23.63], [-4.42, 2.77, 23.92], [-6.46, 2.73, 25.92], [-6.54, 5.97, 25.97], [-4.23, 5.36, 28.03], [-4.75, 2.68, 28.1], [-4.62, 0.07, 7.25], [-4.25, 8.76, 6.98], [-6.28, 8.94, 8.86], [-6.27, 11.78, 9.06], [-4.41, 0.08, 11.33], [-4.22, 8.8, 11.25], [-6.08, 8.99, 13.31], [-6.22, 11.8, 13.31], [-3.78, 11.99, 15.4], [-4.21, 8.8, 15.4], [-6.08, 8.99, 17.49], [-6.22, 11.8, 17.49], [-3.78, 11.99, 19.58], [-4.21, 8.8, 19.58], [-6.08, 8.99, 21.67], [-6.22, 11.8, 21.67], [-3.85, 11.92, 23.97], [-4.14, 8.77, 23.66], [-5.99, 8.76, 26.02], [-6.15, 11.92, 25.81], [-4.13, 11.45, 27.93], [-3.98, 8.7, 28.02], [-0.02, 6.07, 7.25], [-0.21, 2.76, 6.98], [-2.24, 2.94, 8.86], [-2.24, 5.78, 9.06], [0.19, 6.08, 11.33], [-0.18, 2.79, 11.25], [-2.04, 2.99, 13.31], [-2.19, 5.79, 13.31], [0.26, 5.99, 15.4], [-0.17, 2.79, 15.4], [-2.04, 2.99, 17.49], [-2.19, 5.79, 17.49], [0.26, 5.99, 19.58], [-0.17, 2.79, 19.58], [-2.04, 2.99, 21.67], [-2.19, 5.79, 21.67], [0.22, 6.0, 23.68], [-0.23, 2.75, 23.76], [-2.19, 2.82, 25.67], [-2.19, 5.62, 26.09], [0.06, 6.16, 27.68], [-0.61, 1.84, 28.75], [-0.3, 0.07, 7.25], [0.07, 8.76, 6.98], [-1.96, 8.94, 8.86], [-1.95, 11.78, 9.06], [-0.09, 0.08, 11.33], [0.1, 8.8, 11.25], [-1.76, 8.99, 13.31], [-1.91, 11.8, 13.31], [0.54, 11.99, 15.4], [0.11, 8.8, 15.4], [-1.76, 8.99, 17.49], [-1.91, 11.8, 17.49], [0.54, 11.99, 19.58], [0.11, 8.8, 19.58], [-1.76, 8.99, 21.67], [-1.91, 11.8, 21.67], [0.33, 11.91, 23.8], [0.2, 8.79, 23.67], [-1.76, 8.92, 25.72], [-1.84, 11.69, 25.93], [-11.44, 0.13, 28.61], [0.15, 8.74, 27.63], [-8.66, 6.07, 7.25], [-8.85, 2.76, 6.98], [-10.88, 2.94, 8.86], [-10.87, 5.78, 9.06], [-8.44, 6.08, 11.33], [-8.82, 2.79, 11.25], [-10.68, 2.99, 13.31], [-10.83, 5.79, 13.31], [-8.38, 5.99, 15.4], [-8.81, 2.79, 15.4], [-10.68, 2.99, 17.49], [-10.83, 5.79, 17.49], [-8.38, 5.99, 19.58], [-8.81, 2.79, 19.58], [-10.68, 2.99, 21.67], [-10.83, 5.79, 21.67], [-8.37, 6.1, 23.85], [-8.89, 2.84, 23.81], [-10.81, 3.07, 25.81], [-10.9, 5.82, 25.78], [-8.26, 6.58, 28.16], [-8.93, 3.41, 27.82], [-8.94, 0.07, 7.25], [-8.57, 8.76, 6.98], [-10.6, 8.94, 8.86], [-10.59, 11.78, 9.06], [-8.73, 0.08, 11.33], [-8.54, 8.8, 11.25], [-10.4, 8.99, 13.31], [-10.54, 11.8, 13.31], [-8.1, 11.99, 15.4], [-8.53, 8.8, 15.4], [-10.4, 8.99, 17.49], [-10.54, 11.8, 17.49], [-8.1, 11.99, 19.58], [-8.53, 8.8, 19.58], [-10.4, 8.99, 21.67], [-10.54, 11.8, 21.67], [-8.1, 11.99, 23.78], [-8.49, 8.86, 23.74], [-10.39, 9.07, 26.02], [-10.69, 11.79, 25.91], [-9.01, 0.72, 28.35], [-8.11, 9.35, 27.84], [-7.99, 8.56, 46.09], [-8.75, 1.52, 46.78], [-9.14, 0.4, 44.63], [-7.34, 10.26, 44.5], [-7.81, 8.94, 42.49], [-8.66, 1.65, 42.53], [-9.14, 0.39, 40.49], [-7.33, 10.26, 40.49], [-7.81, 8.96, 38.47], [-8.66, 1.68, 38.47], [-9.14, 0.39, 36.44], [-7.33, 10.26, 36.44], [-7.8, 8.93, 34.42], [-8.63, 1.69, 34.45], [-9.13, 0.27, 32.54], [-7.31, 10.2, 32.38], [-8.06, 8.78, 30.52], [-8.44, 1.57, 30.63], [-11.61, 10.28, 46.09], [-12.37, 3.23, 46.78], [-12.76, 2.12, 44.63], [-10.96, 11.98, 44.5], [-11.43, 10.66, 42.49], [-12.29, 3.37, 42.53], [-12.76, 2.1, 40.49], [-10.95, 11.97, 40.49], [-11.43, 10.68, 38.47], [-12.28, 3.4, 38.47], [-12.76, 2.1, 36.44], [-10.95, 11.97, 36.44], [-11.44, 10.67, 34.41], [-12.25, 3.44, 34.47], [-12.72, 2.07, 32.54], [-10.95, 11.92, 32.35], [-11.54, 10.43, 30.4], [-12.3, 3.38, 30.48], [-10.08, 3.42, 46.09], [-10.28, 8.37, 46.78], [-10.67, 7.26, 44.63], [-9.43, 5.12, 44.5], [-9.9, 3.8, 42.49], [-10.2, 8.51, 42.53], [-10.67, 7.25, 40.49], [-9.42, 5.11, 40.49], [-9.9, 3.82, 38.47], [-10.19, 8.54, 38.47], [-10.67, 7.25, 36.44], [-9.42, 5.11, 36.44], [-9.87, 3.82, 34.4], [-10.2, 8.53, 34.43], [-10.71, 7.24, 32.41], [-9.51, 5.06, 32.3], [-9.83, 3.53, 30.36], [-10.38, 8.27, 30.29], [-2.84, -0.01, 46.09], [-3.03, 4.94, 46.78], [-3.42, 3.83, 44.63], [-2.18, 1.69, 44.5], [-2.66, 0.37, 42.49], [-2.95, 5.08, 42.53], [-3.42, 3.82, 40.49], [-2.18, 1.68, 40.49], [-2.66, 0.39, 38.47], [-2.94, 5.11, 38.47], [-3.42, 3.82, 36.44], [-2.18, 1.68, 36.44], [-2.66, 0.39, 34.43], [-2.95, 5.15, 34.44], [-3.37, 3.98, 32.34], [-2.15, 1.83, 32.51], [-2.39, 0.37, 30.62], [-2.92, 5.31, 30.25], [-0.75, 5.13, 46.09], [-0.94, 10.09, 46.78], [-1.33, 8.98, 44.63], [-0.09, 6.83, 44.5], [-0.56, 5.51, 42.49], [-0.86, 10.23, 42.53], [-1.33, 8.96, 40.49], [-0.09, 6.83, 40.49], [-0.57, 5.53, 38.47], [-0.85, 10.26, 38.47], [-1.33, 8.96, 36.44], [-0.09, 6.83, 36.44], [-0.58, 5.55, 34.4], [-0.86, 10.26, 34.43], [-1.35, 9.01, 32.37], [-0.14, 6.83, 32.36], [-0.5, 5.58, 30.25], [-0.99, 10.18, 30.31], [-6.46, 1.7, 46.09], [-6.66, 6.66, 46.78], [-7.04, 5.55, 44.63], [-5.81, 3.4, 44.5], [-6.28, 2.08, 42.49], [-6.57, 6.8, 42.53], [-7.04, 5.53, 40.49], [-5.8, 3.4, 40.49], [-6.28, 2.1, 38.47], [-6.57, 6.83, 38.47], [-7.04, 5.53, 36.44], [-5.8, 3.4, 36.44], [-6.24, 2.13, 34.4], [-6.61, 6.78, 34.38], [-7.11, 5.51, 32.3], [-5.73, 3.47, 32.37], [-6.06, 2.05, 30.42], [-6.65, 6.77, 30.25], [-4.37, 6.85, 46.09], [-4.56, 11.8, 46.78], [-4.95, 10.69, 44.63], [-3.71, 8.55, 44.5], [-4.19, 7.23, 42.49], [-4.48, 11.94, 42.53], [-4.95, 10.68, 40.49], [-3.71, 8.54, 40.49], [-4.19, 7.25, 38.47], [-4.47, 11.97, 38.47], [-4.95, 10.68, 36.44], [-3.71, 8.54, 36.44], [-4.23, 7.24, 34.43], [-5.05, -0.02, 34.42], [-4.92, 10.67, 32.4], [-3.73, 8.55, 32.44], [-4.28, 7.4, 30.38], [-4.83, -0.04, 30.43]], "largest_force_eV_per_A": 0.03}, "notes_on_the_results": {"warnings": ["The joined cell has rearranged, moving an atom of Ge in GeTe by 1.7 Å, and another search could end elsewhere.", "The crystals have begun to react or mix, and the values include that. These atoms have lost at least half of their shortest bonds to their own crystal, and are bonded to the other: 1 Te of GeTe (from Ge to As) and 1 Ge of GeTe (from Te to Al).", "The comparison with measurements had no search of the whole zone, and took every spin–orbit shift from r²SCAN, so it doesn't test how the edges of GeTe are found here."]}, "run_times": ["structure search with the learned potential PET-MAD and D3 (258 atoms): 338 s on 16 vCPUs (AMD EPYC).", "r²SCAN+rVV10 potentials and edges of a bulk crystal in our DFT code, 2 runs (2 atoms): 4 to 11 s each on 16 vCPUs (AMD EPYC).", "HSE06 band edges of a bulk crystal in our DFT code, 2 runs (2 atoms): 6 to 11 s each on 16 vCPUs (AMD EPYC).", "r²SCAN+rVV10 relaxation of a slab in our DFT code, 3 runs (126 to 258 atoms): 235 to 1,536 s each on 16 vCPUs (Intel Xeon).", "r²SCAN+rVV10 single point of a slab in our DFT code, 3 runs (126 to 258 atoms): 83 to 496 s each on 16 vCPUs (Intel Xeon).", "HSE06 band edges of GeTe, at listed points and over the zone, in our DFT code (2 atoms): 11 s on 16 vCPUs (AMD EPYC).", "HSE06 band edges of GeTe over the zone, without and with spin–orbit coupling, each started from r²SCAN, in our DFT code (2 atoms): 110 s on 16 vCPUs (Intel Xeon).", "HSE06 band edges of AlAs, at listed points and over the zone, in our DFT code (2 atoms): 8 s on 16 vCPUs (AMD EPYC)."]}